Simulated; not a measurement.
{"series": "Sn clusters on Cu(100)", "what_changes": "the number of atoms", "about": "These values are gathered from the members' own records, and the series may have further members that aren't given here. A pair of members is compared in the methods that have both. The methods disagree on it if two put it in opposite orders, each by more than any stated margin, and it's otherwise too close to tell if one is within that margin. Signs are counted likewise. A percentage is null where the mean size is within the margin. Agreement between methods doesn't show that they're right.", "quantities": [{"quantity": "binding of the last atom, against a lone adatom, in eV", "methods_and_checks": ["Slab DFT in our DFT code, on the lowest flat and heaped clusters that a search with learned potentials and DFT found. Each semilocal method relaxed those, and any hybrid's or VASP's values are single points. A positive binding is a gain. One that breaks or much stretches a bond of the slab counts as reacted, and is used only where no other was found, or where most clusters react. A cluster is heaped if an atom sits on top of others, or stands over 1.2 Å above one and clearly further from the slab, so an upright one counts. Any other is called flat, and can be tilted, puckered or even three-dimensional. Either may be a saddle. This method missed our own marks against measurements. In r²SCAN+rVV10, dimers' binding on metals had a median error of 47% (0.09 eV; always guessing the measured median gives 34%), too strong in 6 of 14, with the right sign in 10 of 11 changes over 0.1 eV. Lone atoms' binding, nearly all on metals, had a median error of 26% (0.53 eV; always guessing the measured median gives 15%), too strong in 21 of 26, with the right sign in 48 of 62 changes over 0.1 eV. Whether the flat cluster of six is the lower gave the observed wetting in 50 of 59 pairs, and wrongly said 'wets' in 9 and 'does not wet' in 0, while guessing that metals alone are wetted gets 50. No nitride, silica or passivated face was among these. The search can miss a form's lowest cluster, and the slab, its mesh or a sheet's cell can be too small. A search of twice the effort from another seed, on 25 random pairs whose surface mostly stays intact, ended over 0.1 eV lower for 8 of 129 structures and as much higher for 1 (by at most 1.2 eV, or 11% of that one's binding against free atoms). It found 6 forms that the first hadn't, and missed 3. With a denser mesh (and a metal one layer thicker) or a wider sheet, the binding per atom of 12 clusters of four against free atoms moved by at most 0.09 eV (2%). Heaped less flat moved by at most 0.11 eV (10% of its mean size), but for one case whose new search missed the lowest heap, by 2.0 eV."], "members": [{"member": "2 atoms", "note": "Its own record lists doubts.", "r²SCAN+rVV10": 0.13, "RPBE": 0.13, "PBEsol": 0.14}, {"member": "3 atoms", "note": "Its own record lists doubts.", "r²SCAN+rVV10": 0.23, "RPBE": 0.22, "PBEsol": 0.25}, {"member": "4 atoms", "note": "Its own record lists doubts.", "r²SCAN+rVV10": 0.27, "RPBE": 0.26, "PBEsol": 0.3}], "agreement": {"margin": 0.05, "all methods": {"on_each_member's_sign": {"agree": 3, "disagree": 0}, "on_each_pair's_order": {"agree": 2, "disagree": 0, "too_close_to_tell": 1}}, "RPBE against r²SCAN+rVV10": {"on_each_member's_sign": {"agree": 3, "disagree": 0}, "on_each_pair's_order": {"agree": 2, "disagree": 0, "too_close_to_tell": 1}, "mean_difference": -0.00667, "mean_absolute_difference_as_percent_of_the_mean_size": 3.2, "mean_absolute_difference_in_changes_between_members_as_percent_of_their_mean_size": 7.1}, "PBEsol against r²SCAN+rVV10": {"on_each_member's_sign": {"agree": 3, "disagree": 0}, "on_each_pair's_order": {"agree": 2, "disagree": 0, "too_close_to_tell": 1}, "mean_difference": 0.02, "mean_absolute_difference_as_percent_of_the_mean_size": 9.5, "mean_absolute_difference_in_changes_between_members_as_percent_of_their_mean_size": 14.3}}}]}